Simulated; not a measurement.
{"subject": "Segregation of Ge to the Σ9 (221)[1-10] symmetric tilt boundary of Rh (fcc)", "series": ["Guests at the Σ9 (221)[1-10] symmetric tilt boundary of Rh (fcc), in which the guest changes", "Ge at the grain boundaries of Rh (fcc), in which the boundary changes", "Ge at the Σ9 (221)[1-10] symmetric tilt boundary of fcc metals, in which the host changes"], "method": "Plane-wave PAW r²SCAN, at a cutoff of 450 eV, with no spin–orbit coupling, zero-point energy or entropy. The periodic cell has 152 sites and one guest for every 0.87 nm² of the boundary, 9.7 Å from its images. Its size is fixed, and its second boundary, whose atoms are held, is 12.3 Å away. The learned potential PET-MAD proposed forms at the boundary from 21 starts. r²SCAN relaxed 6 of those forms, mostly the likeliest to be lowest. The perfect crystal, in a cell of 108 sites, was searched likewise. The starts had the guest both on sites and in holes, and an atom that it replaces goes to the perfect crystal. A guest beside a vacancy wasn't tried, and a large one may lie lower there. Relaxations ran to 0.015 eV/Å, looser than the program's default, on 4 k-points with a Gaussian smearing of 0.25 eV. Each energy is a single point on 28 k-points, at a smearing of 0.15 eV, with a search for lower electronic states, extrapolated to no smearing. In those the program solves a few k-points and interpolates to the rest, which isn't its default, and the search's trials take a coarser mesh. The other cells' meshes are about as dense. The other methods are such single points on r²SCAN's lowest structures, scaled to their own volume of Rh: PBEsol (360 eV, lengths × 0.9943) and RPBE (360 eV, lengths × 1.0142). Neighbours are an element's atoms up to 1.25 times as far as its nearest. A segregation energy is a form's energy less that of the guest's lowest form in the perfect crystal, so a negative one means that the boundary binds it. Whether the guest would dissolve or precipitate isn't tested.", "known_errors": "In our tests on 14 cases in metals, twice the area moved the lowest segregation energy by 0.04 eV on average (6% of the mean size, and at most 0.20 eV), and the change in the work of separation by 0.05 eV on average (5% of the mean size, and at most 0.39 eV). Harder searches on other potentials found a form over 0.05 eV lower, in the bulk or at the boundary, in none of 40 random cases, and on the faces in 1 of 40.", "lab_check": "This sort missed its lab check, of segregation energies in metals. Differences between guests' enthalpies in one metal were off by 0.43 eV, or 139% of their measured size. The median of three of our higher-energy boundaries stood for a polycrystal. Ours is the lowest site's energy at 0 K, while a measurement is made hot, and averages over many sites.", "clean_boundary": {"method": "r²SCAN", "crystal": "fcc", "sigma": 9, "disorientation_deg": 38.94, "energy_J_m2": 1.179, "excess_volume_A": 0.27, "work_of_separation_J_m2": 3.84, "roomiest_hole_radius_A": 2.08, "roomiest_hole_radius_in_the_bulk_A": 1.9, "repeat_in_coincidence_cells": 1, "found_by": "A search of 1,850 trials on interatomic potentials, ranked by the learned PET-MAD, varied the grains' slide, the boundary's number of atoms and its repeat, at the crystal's composition. r²SCAN relaxed the lowest candidates, and this is the lowest of those that ended soundly, or the simplest that ties with it."}, "in_the_perfect_crystal": [{"form": "in place of Rh", "r²SCAN": {"site_without_the_guest": {"neighbours": "12 Rh at a mean 2.69 Å", "Voronoi_volume_A3": 13.7}, "guest_to_neighbours_A": {"Rh": [2.68, 2.68, 2.68, 2.68, 2.68, 2.68, 2.68, 2.68, 2.68, 2.68, 2.68, 2.69]}, "guest_Voronoi_volume_A3": 13.7, "largest_move_of_the_host_A": 0.01, "guest_Bader_charge_e": 0.46}}], "at_the_boundary": [{"form": "in place of Rh, 0.6 Å from the plane", "such_places_per_nm2": 9.23, "r²SCAN": {"site_without_the_guest": {"neighbours": "10 Rh at a mean 2.63 Å", "Voronoi_volume_A3": 14.1}, "guest_to_neighbours_A": {"Rh": [2.45, 2.54, 2.55, 2.59, 2.6, 2.61, 2.63, 2.63, 2.73, 2.74]}, "guest_Voronoi_volume_A3": 13.6, "largest_move_of_the_host_A": 0.11, "guest_Bader_charge_e": 0.44, "segregation_energy_eV": -0.43}}, {"form": "in place of Rh, 1.1 Å from the plane (the roomiest site)", "such_places_per_nm2": 9.23, "r²SCAN": {"site_without_the_guest": {"neighbours": "10 Rh at a mean 2.66 Å", "Voronoi_volume_A3": 14.9}, "guest_to_neighbours_A": {"Rh": [2.46, 2.56, 2.56, 2.63, 2.63, 2.63, 2.7, 2.7, 2.81, 2.81]}, "guest_Voronoi_volume_A3": 14.6, "largest_move_of_the_host_A": 0.1, "guest_Bader_charge_e": 0.48, "segregation_energy_eV": -0.28}}, {"form": "in place of Rh, 1.7 Å from the plane", "such_places_per_nm2": 9.23, "r²SCAN": {"site_without_the_guest": {"neighbours": "12 Rh at a mean 2.74 Å", "Voronoi_volume_A3": 14.6}, "guest_to_neighbours_A": {"Rh": [2.61, 2.62, 2.63, 2.63, 2.68, 2.68, 2.69, 2.7, 2.7, 2.8, 2.8]}, "guest_Voronoi_volume_A3": 14.5, "largest_move_of_the_host_A": 0.07, "guest_Bader_charge_e": 0.42, "segregation_energy_eV": -0.16}}, {"form": "in place of Rh, 2.4 Å from the plane", "such_places_per_nm2": 9.23, "r²SCAN": {"site_without_the_guest": {"neighbours": "11 Rh at a mean 2.67 Å", "Voronoi_volume_A3": 14.4}, "guest_to_neighbours_A": {"Rh": [2.6, 2.6, 2.6, 2.61, 2.68, 2.68, 2.73, 2.73, 2.74, 2.74, 2.74]}, "guest_Voronoi_volume_A3": 14.4, "largest_move_of_the_host_A": 0.05, "guest_Bader_charge_e": 0.44, "segregation_energy_eV": -0.1}}, {"form": "in place of Rh, 3.6 Å from the plane", "such_places_per_nm2": 9.23, "r²SCAN": {"site_without_the_guest": {"neighbours": "12 Rh at a mean 2.69 Å", "Voronoi_volume_A3": 13.8}, "guest_to_neighbours_A": {"Rh": [2.61, 2.65, 2.66, 2.68, 2.68, 2.69, 2.69, 2.7, 2.7, 2.75, 2.75, 2.75]}, "guest_Voronoi_volume_A3": 13.8, "largest_move_of_the_host_A": 0.02, "guest_Bader_charge_e": 0.49, "segregation_energy_eV": -0.04}}, {"form": "in place of Rh, 3.0 Å from the plane (the tightest site)", "such_places_per_nm2": 9.23, "r²SCAN": {"site_without_the_guest": {"neighbours": "12 Rh at a mean 2.68 Å", "Voronoi_volume_A3": 13.6}, "guest_to_neighbours_A": {"Rh": [2.6, 2.63, 2.65, 2.65, 2.66, 2.67, 2.68, 2.68, 2.71, 2.71, 2.72, 2.72]}, "guest_Voronoi_volume_A3": 13.5, "largest_move_of_the_host_A": 0.04, "guest_Bader_charge_e": 0.47, "segregation_energy_eV": 0.01}}], "lowest_form": {"segregation_energy_eV": {"r²SCAN": -0.43, "PBEsol": -0.45, "RPBE": -0.4}, "agreement": "The methods agree on the sign. In r²SCAN, PBEsol and RPBE the boundary binds the guest. They span 0.05 eV, or 11% of the largest."}, "cohesion": {"method": "The cell is parted at the weakest cut that was found for the clean boundary (others may be as weak) by 13 Å of vacuum, with a dipole correction, and relaxed. The change in the work of separation is the guest's energy on the faces less that in its lowest form at the boundary (Rice and Wang's measure), so a positive one strengthens it and a negative one embrittles it. This is ideal brittle parting, with no plasticity, and it matters only as far as the guest gathers there. r²SCAN relaxed 3 of the potential's forms on the faces.", "lab_check": "This sort passed its lab check, of the sign of a guest's effect on cohesion in metals. Most of those measurements are loose, and the size of the change is unchecked.", "doubts": ["Some of these results are doubtful; see the notes after them."], "with_the_guest_in_its_lowest_form_on_or_just_under_either_face": {"form": "in place of Rh, in the outermost plane of a face", "r²SCAN": {"site_without_the_guest": {"neighbours": "7 Rh at a mean 2.64 Å"}, "guest_to_neighbours_A": {"Rh": [2.54, 2.6, 2.6, 2.61, 2.61, 2.66, 2.67]}, "largest_move_of_the_host_A": 0.06, "guest_Bader_charge_e": 0.28, "change_in_work_function_eV": 0.0, "segregation_energy_eV": -1.41}, "change_in_work_of_separation_eV_per_guest": {"r²SCAN": -0.97, "PBEsol": -1.03, "RPBE": -0.86}, "at_this_coverage": {"r²SCAN": {"J_m2": -0.18, "percent_of_the_clean_work": -4.7}}, "agreement": "The methods agree on the sign. In r²SCAN, PBEsol and RPBE it lowers the work of separation of the boundary. They span 0.17 eV, or 17% of the largest."}, "with_the_guest_left_where_that_cut_finds_it": "the same form", "notes_on_the_results": {"doubts": ["In r²SCAN, on the faces, the cell without the guest is magnetic, which may be an artefact."]}}, "structure": {"about": "The lowest form at the boundary, relaxed in r²SCAN, in Å, from the guest outwards. The boundary is normal to z.", "cell": [[5.375, 8.062, 0.0], [-5.375, 8.062, 0.0], [0.0, 0.0, 24.61]], "atoms": "Ge 0.00 0.00 0.00; Rh 0.00 1.89 1.55; Rh -1.36 -2.09 -0.51; Rh 1.36 -2.09 -0.51; Rh 0.00 -0.83 -2.45; Rh 1.34 -0.45 2.19; Rh -1.35 -0.45 2.19; Rh -1.35 1.42 -1.76; Rh 1.35 1.43 -1.76; Rh 2.73 0.06 0.00; Rh -2.74 0.06 0.00; Rh 2.69 1.91 1.68; Rh -2.70 1.91 1.68; Rh 2.69 -0.82 -2.45; Rh -2.69 -0.82 -2.45; Rh 0.00 3.62 -1.11; Rh 0.00 -2.62 2.92; Rh 0.00 0.94 4.12; Rh 1.34 -4.00 1.10; Rh -1.34 -4.00 1.10; Rh 1.35 4.07 1.11; Rh -1.35 4.07 1.11; Rh -1.34 -3.07 -3.04; Rh 1.34 -3.07 -3.04; Rh 1.34 0.53 -4.33; Rh -1.34 0.53 -4.33; Rh 0.00 -4.43 -1.13; Rh 0.00 2.76 -3.67; Rh 4.03 -0.44 2.24; Rh -4.03 -0.44 2.24; Rh 2.68 3.62 -1.13; Rh -2.69 3.62 -1.13; Rh 4.03 1.44 -1.81; Rh -4.04 1.44 -1.81; Rh 2.69 -2.62 2.92; Rh -2.69 -2.62 2.92; Rh -1.34 3.19 3.57; Rh 1.34 3.19 3.57; Rh 2.68 0.94 4.17; Rh -2.69 0.94 4.17; Rh -1.34 -1.28 4.79; Rh 1.34 -1.28 4.80; Rh 0.00 -1.74 -4.96; Rh -2.69 2.77 -3.69; Rh 2.69 2.77 -3.69; Rh 2.69 -1.73 -4.96; Rh -2.69 -1.73 -4.96; Rh 4.03 0.53 -4.34; Rh -4.03 0.53 -4.34; Rh 1.34 4.99 -3.05; Rh -1.34 4.99 -3.05; Rh 1.34 5.95 -0.54; Rh -1.34 5.95 -0.54; Rh 0.00 5.44 2.93; Rh 1.34 -4.87 3.58; Rh -1.35 -4.87 3.58; Rh 0.00 -6.16 1.67; Rh 4.03 -1.28 4.80; Rh -4.03 -1.28 4.80; Rh 0.00 -5.29 -3.69; Rh 0.00 -3.52 5.46; Rh 0.00 1.88 -6.22; Rh 1.34 2.28 6.07; Rh -1.34 2.28 6.07; Rh 0.00 0.07 6.70; Rh -1.35 -3.96 -5.59; Rh 1.34 -0.37 -6.84; Rh 1.35 -3.96 -5.59; Rh -1.35 -0.37 -6.84; Rh 2.69 -3.52 5.46; Rh -2.69 -3.52 5.46; Rh 2.69 1.89 -6.23; Rh -2.69 1.89 -6.23; Rh 1.34 4.11 -5.59; Rh -1.34 4.11 -5.59; Rh 0.00 4.54 5.46; Rh 2.68 0.07 6.71; Rh -2.69 0.07 6.71; Rh 0.00 7.24 -2.45; Rh -1.35 -2.15 7.34; Rh 1.34 -2.15 7.34; Rh 0.00 -2.61 -7.49; Rh 4.03 -0.37 -6.84; Rh -4.03 -0.37 -6.84; Rh 0.00 -8.01 0.01; Rh 0.00 6.33 -4.96; Rh 0.00 -7.12 4.17; Rh 2.69 -2.61 -7.50; Rh -2.69 -2.62 -7.50; Rh 1.34 -5.78 6.08; Rh -1.35 -5.78 6.08; Rh 0.00 3.65 7.96; Rh 0.00 -6.17 -6.22; Rh 0.00 0.98 -8.73; Rh 1.34 1.41 8.62; Rh -1.35 1.41 8.62; Rh 1.34 3.22 -8.13; Rh -1.34 3.22 -8.13; Rh 0.00 -4.42 7.95; Rh 2.68 3.65 7.96; Rh -2.69 3.65 7.96; Rh 2.69 0.98 -8.73; Rh -2.69 0.98 -8.73; Rh 0.00 5.45 -7.50; Rh 0.00 -0.81 9.25; Rh -1.34 5.91 7.35; Rh 1.34 5.91 7.35; Rh -1.35 -1.28 -9.38; Rh 1.34 -1.28 -9.38; Rh 1.34 -4.84 -8.13; Rh -1.34 -4.84 -8.13; Rh 4.03 1.41 8.62; Rh -4.03 1.41 8.62; Rh 2.69 -0.81 9.25; Rh -2.69 -0.81 9.25; Rh 4.03 -1.28 -9.38; Rh -4.03 -1.28 -9.38; Rh 1.34 -3.06 9.85; Rh -1.35 -3.06 9.85; Rh 0.00 -8.00 6.71; Rh 0.00 -3.46 -10.06; Rh 0.00 2.75 10.50; Rh -1.34 2.26 -10.64; Rh 1.34 2.26 -10.64; Rh 2.69 -3.46 -10.06; Rh -2.69 -3.46 -10.06; Rh 0.00 4.60 -10.06; Rh -1.35 5.00 9.85; Rh 1.34 5.00 9.85; Rh 2.69 2.75 10.50; Rh -2.69 2.75 10.50; Rh 0.00 0.10 -11.20; Rh 0.00 -7.09 -8.73; Rh -1.34 0.57 11.18; Rh 1.34 0.57 11.18; Rh -2.69 0.10 -11.20; Rh 2.69 0.10 -11.20; Rh 0.00 7.25 9.25; Rh 0.00 -5.31 10.50; Rh 0.00 -1.77 11.76; Rh -4.03 0.57 11.18; Rh 4.03 0.57 11.18; Rh -2.69 -1.77 11.76; Rh 2.69 -1.77 11.76; Rh -1.34 -5.80 -10.64; Rh 1.34 -5.80 -10.64; Rh -1.34 -3.93 -12.29; Rh 1.34 -3.93 -12.29; Rh 1.34 4.14 -12.29; Rh -1.34 4.14 -12.29; Rh 0.00 6.30 11.76; Rh 0.00 -7.96 -11.20"}, "run_times": ["relaxations with the learned potential PET-MAD, which propose the guest's sites, 3 runs (108 to 152 atoms): 126 to 305 s each on 16 vCPUs (AMD EPYC).", "r²SCAN relaxation, 11 runs (108 to 152 atoms): 100 to 1,140 s each on 8 vCPUs (AMD EPYC, AMD EPYC 9755, Intel Xeon).", "r²SCAN single point, with a search for lower electronic states, in the DFT code, 2 runs (108 to 152 atoms): 33 to 67 s each on one H200.", "r²SCAN single point, with a search for lower electronic states, in the DFT code, 2 runs (108 to 152 atoms): 506 to 1,480 s each on 16 vCPUs (AMD EPYC, AMD EPYC 9755).", "PBEsol stresses of the perfect crystal, for its lattice, in the DFT code (1 atoms): 6 s on 16 vCPUs (AMD EPYC).", "PBEsol single point, with a search for lower electronic states, in the DFT code, 2 runs (108 atoms): 144 to 230 s each on 8 vCPUs (AMD EPYC, AMD EPYC 9755).", "RPBE stresses of the perfect crystal, for its lattice, in the DFT code (1 atoms): 5 s on 16 vCPUs (AMD EPYC).", "RPBE single point, with a search for lower electronic states, in the DFT code, 2 runs (108 atoms): 247 to 458 s each on 8 vCPUs (AMD EPYC, AMD EPYC 9755).", "r²SCAN single point, with a search for lower electronic states, in the DFT code, 7 runs (152 atoms): 55 to 77 s each on one H100.", "PBEsol single point, with a search for lower electronic states, in the DFT code, 2 runs (152 atoms): 24 s each on one H100.", "PBEsol single point, with a search for lower electronic states, in the DFT code, 2 runs (152 atoms): 22 to 24 s each on one H200.", "RPBE single point, with a search for lower electronic states, in the DFT code, 2 runs (152 atoms): 26 to 28 s each on one H100.", "RPBE single point, with a search for lower electronic states, in the DFT code, 2 runs (152 atoms): 24 s each on one H200.", "r²SCAN relaxation (152 atoms): 36 s on one H200.", "r²SCAN relaxation, 4 runs (152 to 153 atoms): 33 to 46 s each on one H100."]}